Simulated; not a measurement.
{"formula": "Al2GeO4", "space_group": "Ama2", "property": "band gap", "method": {"name": "HSE06, without phonons or spin–orbit coupling, but for the values that name the coupling", "program": "dft"}, "notes": ["Coordinates of k are in the reciprocal axes of the conventional cell."], "values": {"band_gap_eV": 5.32, "gap_type": "indirect", "valence_top_at": "zone-boundary point k = (0, 0.5, 0.5)", "conduction_bottom_at": "Γ", "least_direct_gap_eV": 5.43, "least_direct_gap_at": "zone-boundary point k = (0, 0.5, 0.5)", "band_gap_with_spin_orbit_eV": 5.32}, "structure": {"cell": {"a": 8.102, "b": 9.571, "c": 4.963}, "sites": [["Al", "8c", 0.0522, 0.1677, 0], ["Ge", "4b", 0.25, 0.0825, 0.4914], ["O", "4a", 0, 0, 0.0708], ["O", "4b", 0.25, 0.1882, 0.1622], ["O", "8c", 0.0763, 0.2042, 0.6511]], "relaxed_in": "r²SCAN", "starting_structure": "a guess, made by putting other elements into another crystal's structure, and relaxing or resizing it with learned potentials"}, "ground_state": {"method": "r²SCAN", "program": "dft", "energy_above_hull_meV_per_atom": 139, "band_gap_eV": 4.59, "magnetic_order": "none"}, "notes_on_the_results": {"notes": ["Spin–orbit coupling doesn't change the gap in r²SCAN on this structure, and so is taken not to change HSE06's."], "on_the_method": {"known_error": "In our tests on crystals other than halides to which it gave 4 to 6 eV, HSE06 missed 14 measured band gaps by 0.4 eV on average, nearly always too narrow, and 28 edges of absorption by as much, either way."}}, "run_times": {"this_property": ["HSE06 single point with band energies (14 atoms, 32 k-points, bands at 1 k-point): 24 s on 16 vCPUs (Intel Xeon).", "r²SCAN+SOC single point with band energies (14 atoms, 48 k-points, with a search for the band edges over many further k-points): 21 s on 16 vCPUs (AMD EPYC).", "Together these used 12 vCPU-minutes.", "Of these, the runs added for a study of the band edges with spin–orbit coupling (methods run: r²SCAN+SOC) used 5.6 vCPU-minutes.", "A calculation may also rest on runs that weren't added for it."]}}